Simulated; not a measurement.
{"formula": "ScNb4S8", "space_group": "P6_3/mmc", "property": "plasma frequency and Fermi velocity", "method": {"name": "r²SCAN", "program": "The DFT code and BoltzTraP2 26.3.1", "known_error": "In our tests on 28 metals, its plasma frequencies missed the measured ones by 13% in the median and were mostly too high, most of all in the magnets Fe and FeSn, at 1.7 and 2.6 times the measured."}, "notes": ["BoltzTraP2 interpolated the bands from 96 irreducible k-points. The sums over the Fermi surface are at 300 K, without spin–orbit coupling. The plasma frequency is Drude's, unscreened. All electrons are taken to have one mean free path λ, which isn't calculated. Correlations that make electrons heavier are left out."], "structure": {"cell": {"a": 6.713, "c": 12.902}, "sites": [["Sc", "2a", 0, 0, 0], ["Nb", "2b", 0, 0, 0.25], ["Nb", "6h", 0.4943, 0.9886, 0.25], ["S", "4f", "1/3", "2/3", 0.1276], ["S", "12k", 0.1677, 0.3354, 0.6293]], "relaxed_in": "r²SCAN", "starting_structure": "a guess, made by putting other elements into another crystal's structure, and relaxing or resizing it with learned potentials"}, "values": {"plasma_frequency_eV": 1.91, "rms_fermi_velocity_1e5_m_per_s": 2.64, "resistivity_times_mean_free_path_1e-16_ohm_m2": 38.3, "lowest_plasma_frequency_eV": 0.79, "highest_plasma_frequency_eV": 2.27, "resistivity_times_mean_free_path_along_best_axis_1e-16_ohm_m2": 27.9, "resistivity_times_mean_free_path_along_worst_axis_1e-16_ohm_m2": 151}, "ground_state": {"method": "r²SCAN", "program": "dft", "energy_above_hull_meV_per_atom": 0, "magnetic_order": "none"}, "notes_on_the_results": {"notes": ["The plasma frequency is 2.27 eV in the ab plane and 0.79 along c, with a root mean square of 1.91. On their own k-mesh, these sums have 0.39 states per eV and atom at the Fermi level.", "The resistivity times λ is 27.9 × 10⁻¹⁶ Ω m² in the ab plane and 151 along c, with a harmonic mean of 38.3.", "The remaining notes are on the crystal's structure and ground state.", "The ground state's Fermi level lies about 0.9 eV below a gap of about 0.3 eV, with 2 holes between them for every 26 atoms."]}, "run_times": {"this_property": ["r²SCAN single point with band energies, 5 runs (26 atoms, 108 k-points): from 11 s (bands at 24 k-points) to 75 s (bands at 320 k-points) on 16 vCPUs (AMD EPYC), summing to 3.3 min.", "BoltzTraP2, band interpolation and Boltzmann transport, 3 runs (26 atoms, 6 bands): from 2 s (42 irreducible k-points) to 4 s (96 irreducible k-points) on 4 vCPUs (Intel Xeon), summing to 9 s.", "Together these used 53 vCPU-minutes."]}}